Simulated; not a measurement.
{"formula": "KNaCmNbO5", "space_group": "P4/nmm", "property": "orbital make-up of the electronic states", "method": {"name": "r²SCAN, with Löwdin's projections of the states", "program": "our DFT code", "known_error": "In our tests on 61 crystals, our DFT code and VASP agreed within 0.05 eV on a centre and 1 point on a share nine times in ten, but another choice of orbitals often changes a share by 10 to 60% of itself, and typically moves a centre by 0.1 eV, or by 0.3 for an early metal's d and 0.7 for a metal's p."}, "notes": ["Our DFT code projects the states on free atoms' orbitals, made orthogonal by Löwdin's method, and our own script averages over energy, so counts and shares are approximate.", "A shell's centre is the mean energy of the middle 80% of its filled states, over all its element's atoms, and its marks are the means around their 10% and 90% points. Its count includes its share of the bonds, so a formally empty shell has one too.", "What a shell has below the lowest energy that is counted, as in the 2s bands of N, O and F, is left out, so its count can be short.", "Energies are from the valence-band top, and states are counted down to −12 eV, or −17 for K 3p. A shell may have gaps between its marks, so its centre is a mean and needn't be a level. Weight in a distant band can pull a mark far out, and the centre too.", "In reality the 5f states of Cm are much changed by spin–orbit coupling and by correlation, which are left out, so their figures are only a rough guide.", "The shares of the highest filled and the lowest empty state are means over any states that are degenerate with them. Those within 0.3 eV can differ, since a flatter band nearby can outweigh that state.", "The rest of the states lies in shells that aren't named, such as most elements' outer s, or in no orbital, as between the atoms. Most metals' empty p shells aren't projected on, so their neighbours' counts and shares take in part of that weight.", "The d shell of Cm is wide enough to take in part of the neighbours' states, so its weight in the filled states can be too high.", "The remaining notes are on the crystal's structure and ground state.", "Nearly all the compounds of Cm from which the hull is built are copies of like elements' compounds, so a missing competing phase is likelier than usual.", "The gap in r²SCAN is typically 20 to 30% too narrow, by our tests.", "With spin–orbit coupling a gap in r²SCAN is usually too narrow, so it needn't be nearer the real one than the gap without.", "r²SCAN can choose the wrong magnetic order, or give one to a crystal that really has none."], "structure": {"origin_choice": 2, "cell": {"a": 5.719, "c": 8.229}, "sites": [["K", "2a", 0.75, 0.25, 0], ["Na", "2c", 0.25, 0.25, 0.2421], ["Cm", "2b", 0.75, 0.25, 0.5], ["Nb", "2c", 0.25, 0.25, 0.743], ["O", "2c", 0.25, 0.25, 0.9664], ["O", "8j", 0.0194, 0.0194, 0.6715]], "relaxed_in": "r²SCAN", "starting_structure": "a guess, made by putting other elements into another crystal's structure, with its cell estimated from like compounds, by learned potentials and a fit to DFT's volumes"}, "values": {"filled_shells": {"K 3p": {"electrons_per_atom": 6.0, "centre_eV": -13.8, "lower_mark_eV": -13.9, "upper_mark_eV": -13.7}, "Cm 6d": {"electrons_per_atom": 1.1, "centre_eV": -3.77, "lower_mark_eV": -4.9, "upper_mark_eV": -2.2}, "Cm 5f": {"electrons_per_atom": 7.1, "centre_eV": -1.26, "lower_mark_eV": -2.6, "upper_mark_eV": -0.6}, "Nb 4d": {"electrons_per_atom": 2.6, "centre_eV": -4.51, "lower_mark_eV": -5.0, "upper_mark_eV": -3.7}, "O 2p": {"electrons_per_atom": 4.9, "centre_eV": -3.14, "lower_mark_eV": -4.7, "upper_mark_eV": -1.6}}, "shares_within_0.3_eV_of_the_valence_band_top_percent": {"Cm 5f": 58, "O 2p": 38, "Cm 6d": 1, "Nb 4d": 1, "the rest": 2}, "shares_within_0.3_eV_of_the_conduction_band_bottom_percent": {"Nb 4d": 54, "O 2p": 14, "Cm 6d": 12, "Cm 5f": 7, "the rest": 13}, "shares_of_the_highest_filled_state_percent": {"Cm 5f": 52, "O 2p": 46, "Nb 4d": 1, "the rest": 1}, "shares_of_the_lowest_empty_state_percent": {"Cm 6d": 39, "Nb 4d": 21, "O 2p": 14, "Cm 5f": 3, "the rest": 23}}, "ground_state": {"method": "r²SCAN", "program": "our DFT code", "energy_above_hull_meV_per_atom": 0, "magnetic_order": "antiferromagnetic"}, "notes_on_the_results": {"notes": ["The highest energy at which K 3p holds most of the states is −13.67 eV, and the next band begins 8.15 eV above that."]}, "run_times": {"this_property": ["Our DFT code, r²SCAN single point with density of states (18 atoms, 75 k-points, 700-point k-mesh for the density of states, spin-polarised): 74 s on 16 vCPUs (Intel Xeon)."]}}